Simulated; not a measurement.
{"property": "nucleation of a metal on a surface: a small cluster, flat against heaped", "metal": "Ti", "atoms": 4, "substrate": "Ir(111)", "series": ["Ti clusters on Ir(111), by the number of atoms", "Clusters of 4 atoms on Ir(111), by the metal", "Clusters of 4 Ti atoms, by the substrate"], "slab": "The slab was cut from the bulk crystal, and its lowest 32 atoms are held. Its cell has 64 atoms.", "method": "Plane-wave PAW DFT, with a dipole correction, a 3×3 k-mesh and 0.15 eV of Gaussian smearing, from which the energies are extrapolated to none. r²SCAN+rVV10 (cutoff 570 eV) chose the structures. RPBE (420 eV) and PBEsol (420 eV) relaxed those again wherever they give a value, with no wider search. Each of these has its own lattice constant. In the DFT code each final energy had a search for lower electronic states with collinear spins, which doesn't try every magnetic order. There is no spin–orbit, zero-point or thermal term, and no vibrations were calculated. The free atom is in each method's lowest state, which needn't be the real atom's.", "search": "The learned potentials PET-MAD-S v1.6.0 and PET-OMat-S v1.0.0 (with D3) relaxed 200 random, grown and altered starts, and any that split or came within 4.3 Å of its periodic image was dropped. r²SCAN+rVV10 at 450 eV on a 2×2 k-mesh shifted off Γ began to relax 12 of their low structures, and went on with 5, of which 3 had the full settings. A potential also chose some of the relaxations' steps, but every structure here ends on DFT's own forces (at most 0.06 eV/Å, or 0.08 in the other relaxed methods).", "definitions": "A cluster is heaped if an atom sits on top of others, or stands over 1.2 Å above one and clearly further from the slab, so an upright one counts. Any other is called flat, and can be tilted, puckered or even three-dimensional. Either may be a saddle. One under which a bond of the slab has parted counts apart, as reacted. Reactions, alloying and defects weren't searched for. But for their difference, the energies are of the lower of flat and heaped, and a positive binding is a gain.", "known_errors": "This method missed our own marks against measurements. In r²SCAN+rVV10, dimers' binding on metals had a median error of 47% (0.09 eV; always guessing the measured median gives 34%), too strong in 6 of 14, with the right sign in 10 of 11 changes over 0.1 eV. Lone atoms' binding, nearly all on metals, had a median error of 26% (0.53 eV; always guessing the measured median gives 15%), too strong in 21 of 26, with the right sign in 48 of 62 changes over 0.1 eV. Whether the flat cluster of six is the lower gave the observed wetting in 50 of 59 pairs, and wrongly said 'wets' in 9 and 'does not wet' in 0, while guessing that metals alone are wetted gets 50. No nitride, silica or passivated face was among these. A search of twice the effort from another seed, on 25 random pairs of this sort, ended over 0.1 eV lower for 8 of 129 structures and as much higher for 1 (by at most 1.2 eV, or 11% of that one's binding against free atoms). It found 6 forms that the first hadn't, and missed 3. With a denser mesh (and a metal one layer thicker) or a wider sheet, the binding per atom of 12 clusters of four against free atoms moved by at most 0.09 eV (2%). Heaped less flat moved by at most 0.11 eV (10% of its mean size), but for one case whose new search missed the lowest heap, by 2.0 eV.", "energies_eV": {"heaped less flat, for the whole cluster (positive if flat is lower)": {"r²SCAN+rVV10": 3.13, "RPBE": 2.79, "PBEsol": 3.27}, "binding per atom, against lone adatoms": {"r²SCAN+rVV10": -0.41, "RPBE": -0.38, "PBEsol": -0.4}, "binding of the last atom, against a lone adatom": {"r²SCAN+rVV10": -0.7, "RPBE": -0.67, "PBEsol": -0.68}, "energy per atom over the bulk metal": {"r²SCAN+rVV10": -1.14, "RPBE": -0.9, "PBEsol": -0.96}, "binding per atom, against free atoms": {"r²SCAN+rVV10": 6.02, "RPBE": 5.71, "PBEsol": 6.78}, "binding against two clusters, of 2 and 2 atoms": {"r²SCAN+rVV10": -0.72, "RPBE": -0.71, "PBEsol": -0.75}}, "agreement_on_the_sign": {"heaped less flat, for the whole cluster (positive if flat is lower)": "all 3 methods agree", "binding per atom, against lone adatoms": "all 3 methods agree"}, "structures_in_r²SCAN+rVV10": {"surface_cell_ang": [[10.84, 0.0], [5.42, 9.39]], "flat": {"shape": "planar", "raised_atoms": 0, "distances_between_neighbours_ang": [3.11, 3.17, 3.17, 3.26, 3.26], "each_atom's_nearest_in_the_slab_ang": ["Ir 2.33, Ir 2.45, Ir 2.47", "Ir 2.31, Ir 2.43, Ir 2.43", "Ir 2.31, Ir 2.31", "Ir 2.33, Ir 2.45, Ir 2.47"], "heights_over_the_clean_slab's_highest_atom_but_H_ang": [1.94, 1.9, 1.9, 1.93], "largest_move_of_a_slab_atom_but_H_ang": 0.2, "bader_charge_e": 4.5, "atoms'_Hirshfeld_moments_muB": [0.1, -0.1, 0.4, 0.1], "moment_of_the_cell_muB": 0.5, "work_function_eV": 3.23, "binding_within_the_cluster_lifted_off_and_frozen_eV": 4.27, "binding_of_that_frozen_cluster_to_the_slab_eV": 19.81, "distance_to_its_periodic_image_ang": 6.6, "atoms_from_its_middle_ang": ["Ti -1.56 -0.03 0.02", "Ti 0.00 -2.79 -0.02", "Ti 0.00 2.84 -0.02", "Ti 1.56 -0.03 0.02"], "nearest_slab_atoms_ang": ["Ir -1.44 2.99 -1.81", "Ir 1.44 2.99 -1.81", "Ir 0.00 -4.19 -1.86", "Ir 2.79 0.61 -1.86", "Ir -2.79 0.62 -1.86", "Ir 1.41 -1.78 -1.72", "Ir -1.41 -1.78 -1.72", "Ir 0.00 0.65 -1.75", "Ir 0.00 5.30 -1.87"]}, "heaped": {"shape": "three-dimensional", "raised_atoms": 1, "distances_between_neighbours_ang": [2.76, 2.76, 2.76, 3.0, 3.0, 3.0], "each_atom's_nearest_in_the_slab_ang": ["Ir 2.43, Ir 2.47, Ir 2.47", "Ir 2.43, Ir 2.47, Ir 2.48", "Ir 4.29", "Ir 2.43, Ir 2.47, Ir 2.48"], "heights_over_the_clean_slab's_highest_atom_but_H_ang": [1.98, 1.98, 4.13, 1.98], "largest_move_of_a_slab_atom_but_H_ang": 0.17, "bader_charge_e": 3.17, "atoms'_Hirshfeld_moments_muB": [0.6, 0.6, 2.6, 0.6], "moment_of_the_cell_muB": 4.5, "work_function_eV": 3.42, "binding_within_the_cluster_lifted_off_and_frozen_eV": 5.89, "binding_of_that_frozen_cluster_to_the_slab_eV": 15.06, "distance_to_its_periodic_image_ang": 7.8, "atoms_from_its_middle_ang": ["Ti -1.50 0.87 -0.54", "Ti 1.50 0.87 -0.54", "Ti 0.00 0.00 1.61", "Ti 0.00 -1.73 -0.54"], "nearest_slab_atoms_ang": ["Ir 0.00 -3.21 -2.47", "Ir -2.78 1.60 -2.47", "Ir 2.78 1.60 -2.47", "Ir 0.00 1.63 -2.35", "Ir 1.41 -0.81 -2.35", "Ir -1.41 -0.81 -2.36"]}}, "lone_adatom": {"binding_against_the_free_atom_eV": {"r²SCAN+rVV10": 6.43, "RPBE": 6.09, "PBEsol": 7.18}, "in_r²SCAN+rVV10": {"each_atom's_nearest_in_the_slab_ang": ["Ir 2.37, Ir 2.37, Ir 2.37"], "heights_over_the_clean_slab's_highest_atom_but_H_ang": [1.79], "largest_move_of_a_slab_atom_but_H_ang": 0.12, "bader_charge_e": 1.34, "atoms'_Hirshfeld_moments_muB": [0.0], "moment_of_the_cell_muB": 0.0, "work_function_eV": 4.39}}, "free_atom's_unpaired_electrons": {"r²SCAN+rVV10": 4.0, "RPBE": 3.7, "PBEsol": 4.0}, "bulk_metal_cohesive_energy_eV": {"r²SCAN+rVV10": 4.88, "RPBE": 4.81, "PBEsol": 5.82}, "clean_slab_in_r²SCAN+rVV10": {"work_function_eV": 5.57}, "other_runs": "Those of the lone adatom, the clean slab and the other references are in this pair's record of two atoms, and each smaller cluster's in its own.", "run_times": ["search for a cluster's structures on the learned potential PET-MAD-S v1.6.0 (68 atoms): 542 s on 8 vCPUs (Intel Xeon).", "search for a cluster's structures on the learned potential PET-OMat-S v1.0.0 (68 atoms): 223 s on 8 vCPUs (AMD EPYC).", "r²SCAN+rVV10 points of a first look at a cluster (first steps chosen on PET-MAD-S v1.6.0, corrected to them), in the DFT code, 6 runs (68 atoms): 395 to 893 s each on 8 vCPUs (AMD EPYC, AMD EPYC 9755).", "r²SCAN+rVV10 points of a first look at a cluster (first steps chosen on PET-OMat-S v1.0.0, corrected to them), in the DFT code, 6 runs (68 atoms): 398 to 1,192 s each on 8 vCPUs (AMD EPYC, AMD EPYC 9755, Intel Xeon).", "r²SCAN+rVV10 points that relax a cluster (first steps chosen on PET-OMat-S v1.0.0, corrected to them), in the DFT code (68 atoms): 320 s on 8 vCPUs (Intel Xeon).", "r²SCAN+rVV10 points that relax a cluster, with the search for lower states (first steps chosen on PET-OMat-S v1.0.0, corrected to them), in the DFT code, 2 runs (68 atoms): 2,203 to 2,867 s each on 16 vCPUs (AMD EPYC, Intel Xeon 6975P-C).", "r²SCAN+rVV10 points that relax a cluster, with the search for lower states (first steps chosen on PET-MAD-S v1.6.0, corrected to them), in the DFT code (68 atoms): 1,725 s on 16 vCPUs (AMD EPYC).", "RPBE points that relax a cluster, with the search for lower states (first steps chosen on PET-OMat-S v1.0.0, corrected to them), in the DFT code (68 atoms): 557 s on 16 vCPUs (AMD EPYC).", "PBEsol points that relax a cluster, with the search for lower states (first steps chosen on PET-OMat-S v1.0.0, corrected to them), in the DFT code (68 atoms): 639 s on 16 vCPUs (AMD EPYC 9755).", "r²SCAN+rVV10 single points of a cluster lifted off its slab, with the search for lower states, in the DFT code, 2 runs (4 atoms): 1,366 to 2,263 s each on 8 vCPUs (Intel Xeon).", "RPBE points that relax a cluster, with the search for lower states (first steps chosen on PET-MAD-S v1.6.0, corrected to them), in the DFT code (68 atoms): 538 s on 16 vCPUs (AMD EPYC).", "PBEsol points that relax a cluster, with the search for lower states (first steps chosen on PET-MAD-S v1.6.0, corrected to them), in the DFT code (68 atoms): 326 s on 16 vCPUs (AMD EPYC)."]}